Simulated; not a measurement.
{"property": "local vibrational modes of a defect", "host": "litharge-type SnO", "formula": "SnO", "defect": "N on a site of O", "symbol": "N_O", "charge": "-1", "space_group_of_the_host": "P4/nmm", "series": ["Local modes of an atom on a site of O in litharge-type SnO", "Local modes of N_O in litharge-type SnO, by charge", "Local modes of N_O(-1) across hosts"], "method": "Every value is calculated by DFT, and not measured, in the plane-wave PAW program VASP 6.6.1, and is in the meta-GGA r²SCAN unless it's under another method's name. The cell has 72 sites, on the lattice of r²SCAN in our DFT code, with one mean-value k-point, a cutoff of 500 eV and the PAW files N_GW_new, O_GW_new and Sn_d. Its charge has a uniform background, and its forces no correction for that. Each run began with a rough one in PBEsol, from neutral atoms, whose mismatch in charge can set off a BRMIX warning there. The form and spin that it starts from were the lowest at this charge in HSE06, in a search of many sites, shapes and spins in our DFT code, on an earlier build, in which this charge is stable for some Fermi levels. That leaves out states whose carrier spreads into the host's bands. Such a search misses a lower form in about 4% of cases. r²SCAN relaxed that start, and moved the light atom (N#1) by ±0.02 Å along three axes. The other force constants began as the perfect supercell's in r²SCAN, with guessed springs for new bonds. Those that a local mode needs were then calculated, by further moves along it, until at least 95% of it lay along calculated moves. That analysis is by our own code. To compare methods, the screened hybrid HSE06 and the GGAs PBEsol and RPBE were each set to relax the defect in that cell, and to move it there along the highest of those modes, up to three (only the highest of a degenerate set), allowing for a small change in their shape. All keep that one lattice. Each method's own would change its values. There is no dispersion term, spin–orbit coupling, temperature or zero-point expansion of the lattice.", "lab_check": "For modes of heavier atoms, r²SCAN passed a check against 45 measured lines in semiconductors, with none in an oxide. It found no mode for one. Its harmonic values of the rest were 2.0% off on average and 9% at worst, and its changes between defects in one host were 8% off, with the right sign in 269 of the 270 that were over 3%. HSE06 was about 2% off, and PBEsol and RPBE 3 to 4% too low. Over both H and heavier atoms, 45 isotope shifts were 4.6% off. Most of the measured lines were read in abstracts, reviews and tables, and no mode in a gap of the host's bands was among them.", "known_error": "In 95 defects in oxides, nitrides and other crystals with wide gaps, a cell of about twice this size changed local modes by 0.5% on average and 2.6% at most, but for one that relaxed otherwise. A 2×2×2 k-mesh changed those of about 120 defects by 0.2% on average and 3% at most. Harder PAW files at 950 eV changed 115 defects' modes by 0.5% on average and 7% at most. Moving every atom changed three defects' by at most 0.2%. A mode near a band's edge can count as local in one cell and not in another, and one can be missed if it's weakly localised, above all in a gap, or if it lies mostly on a displaced neighbour. Under 1,000 cm⁻¹ HSE06's values, which come from its forces, are now and then rough. ", "definitions": "A local mode here lies outside the perfect crystal's phonon bands (over 1% above their top, or in a gap and 2.5% clear of them), and has at least 30% of its kinetic energy on the light atoms and their neighbours. The defect's other atoms may have modes of their own, which are given apart, and only where they were calculated and lie over 2% above the bands. The point group is that of the atoms within about 3 Å of the defect, to 0.05 Å. Modes that it makes degenerate are given as one, at their mean, since the cell's shape and its k-points can split them, and can lower the point group too. Wavenumbers are harmonic unless they're called anharmonic, and are for each element's commonest isotope. Whether a mode shows in infrared absorption or Raman scattering isn't calculated. A light atom's force constants and own wavenumbers are with every other atom held, along its three principal axes, and aren't lines of a spectrum. Its quartiles are those of the wavenumbers among which its kinetic energy along that axis is shared once all atoms move. Inside the host's bands these are rough, since they rest mostly on the perfect crystal's force constants, and are no sharp lines. A small v is a vacancy.", "notes": ["The perfect host's force constants were calculated with the PAW file Sn_d_GW in place of Sn_d."], "structure_in_r²SCAN": {"shape": "One N lies on a 4-fold site of O, with 4 Sn at 2.17 to 2.18 Å and 4 O at 2.78 to 2.79 Å.", "point_group": "S4, but within 0.15 Å of D2d", "atoms_Å": {"N#1": "0.000 0.000 0.000", "Sn#2": "-0.009 -1.843 -1.142", "Sn#3": "0.019 1.845 -1.139", "Sn#4": "-1.857 0.015 1.125", "Sn#5": "1.861 -0.012 1.130", "O#6": "-1.958 1.972 -0.035", "O#7": "1.998 1.940 0.013", "O#8": "-1.988 -1.943 0.006", "O#9": "1.972 -1.965 -0.037"}, "largest_force_left_eV/Å": 0.008}, "electrons_in_r²SCAN": {"net_spin_μB": 0, "least_gap_within_one_spin_at_the_k_point_eV": 0.88, "energies_of_other_net_spins_above_it_unrelaxed_eV": {"2 μB": 0.83}}, "top_of_the_host's_phonon_bands_in_r²SCAN": "535 cm⁻¹, from the force constants of a perfect cell of 120 sites. Those lack the long-range field of the longest longitudinal optical waves, which may lie higher, or in a gap. Without that field a gap among the optical bands can also close, and a mode in it then isn't listed.", "local_modes": [{"r²SCAN_wavenumber_cm⁻¹": 568, "degeneracy": 2, "split_in_this_cell_into_cm⁻¹": [570, 566], "lies": "6% above the host's phonon bands", "shares_of_its_kinetic_energy": {"N#1": 0.74, "O#6": 0.05, "O#8": 0.05, "O#9": 0.05, "O#7": 0.05}, "isotopes_in_r²SCAN": [{"change": "¹⁵N in place of ¹⁴N at N#1", "wavenumber_cm⁻¹": 554, "shift_cm⁻¹": -13.7}], "by_method_cm⁻¹": {"r²SCAN": 570, "HSE06": 571, "PBEsol": 545, "RPBE": 555}, "methods'_range_as_%_of_their_mean": 4.5}], "light_atoms_in_r²SCAN": [{"atom": "N#1", "neighbours_Å": {"Sn#2": 2.168, "Sn#3": 2.169, "Sn#4": 2.172, "Sn#5": 2.177}, "principal_axes": [{"axis": "0.29 -0.96 -0.02", "force_constant_eV/Å²": 14.3, "own_wavenumber_cm⁻¹": 527, "quartiles_cm⁻¹": [490, 570, 570]}, {"axis": "0.96 0.29 -0.03", "force_constant_eV/Å²": 14.1, "own_wavenumber_cm⁻¹": 523, "quartiles_cm⁻¹": [500, 570, 570]}, {"axis": "-0.04 0.01 -1.00", "force_constant_eV/Å²": 10.5, "own_wavenumber_cm⁻¹": 453, "quartiles_cm⁻¹": [450, 450, 490]}]}], "bonds_by_method_Å": {"mean from N#1 to Sn#2, Sn#3, Sn#4 and Sn#5": {"r²SCAN": 2.171, "HSE06": 2.165, "PBEsol": 2.175, "RPBE": 2.188}}, "host_crystal": {"primitive_cell_Å": ["3.8079 0.0000 0.0000", "0.0000 3.8079 0.0000", "0.0000 0.0000 4.9387"], "supercell_matrices": {"72 sites": [[-1, 1, -2], [3, 0, 0], [-1, -3, 0]]}}, "run_times": ["r²SCAN relaxation, force constants and local modes, in VASP, in the small cell (72 atoms): 2,422 s on 16 vCPUs (AMD EPYC).", "HSE06 relaxation and displacements, in VASP, in the small cell (72 atoms): 2,365 s on 32 vCPUs (AMD EPYC).", "PBEsol relaxation and displacements, in VASP, in the small cell (72 atoms): 506 s on 16 vCPUs (AMD EPYC).", "RPBE relaxation and displacements, in VASP, in the small cell (72 atoms): 1,057 s on 16 vCPUs (AMD EPYC).", "r²SCAN single point at another spin, in VASP, in the small cell (72 atoms): 213 s on 16 vCPUs (AMD EPYC)."]}